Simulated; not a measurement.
{"formula": "MgVNi6", "space_group": "P4/mmm", "property": "magnetic ground state among collinear orders", "method": {"name": "r²SCAN", "program": "dft", "known_error": "On metals of V to Ni other than oxides and halides in our tests, it told rightly whether a magnet has a net moment or is an antiferromagnet in 82 of 96, made strong magnets' net moments 14% too large on average, and gave moments to 13 of 22 that have no magnetic order. Its competing phases and elements may have used any of our builds. Put on one zero, their energies agreed within 0.13 meV per atom in nine of ten, but about one magnetic run in fifty ended in another state."}, "notes": ["The moments are spins alone, and a site's is that within a sphere whose radius is about 0.4 of its atom's shortest bond.", "A label such as Ni1 counts that element's sites, in the structure's order.", "Moments that are too large can reverse the polarisation's sign, as they do in iron.", "In our tests r²SCAN made most magnetic metals' net moments too large, a few by over half. A weak moment can be several times too large, and even a large one may not be real."], "caution": "Some of these results are doubtful; see the notes after them.", "values": {"magnetic_order": "ferrimagnetic", "kind_of_order_is_decided_in_this_method": true, "net_moment_μB_per_formula_unit": 0.59, "magnetisation_T": 0.076, "site_moments_μB": {"V": -0.22, "Ni1": 0.28, "Ni2": 0.13, "Ni3": 0.15}, "spin_polarisation_at_fermi_level_percent": -81, "list_of_orders": [{"order": "the ground state's order (spins opposed in all of the Ni3–V pairs at 2.45 Å)", "energy_meV_per_magnetic_atom": 0}, {"order": "no moments", "energy_meV_per_magnetic_atom": 4.3}]}, "structure": {"cell": {"a": 3.564, "c": 7.063}, "sites": [["Mg", "1a", 0, 0, 0], ["V", "1b", 0, 0, 0.5], ["Ni", "1c", 0.5, 0.5, 0], ["Ni", "1d", 0.5, 0.5, 0.5], ["Ni", "4i", 0, 0.5, 0.262]], "relaxed_in": "r²SCAN", "starting_structure": "a guess, made by putting other elements into a known structure and scaling its cell"}, "ground_state": {"method": "r²SCAN", "program": "dft", "energy_above_hull_meV_per_atom": 8}, "notes_on_the_results": {"notes": ["By their coarse meshes of k-points, the list's energies can be several meV off.", "The polarisation is averaged over about 0.1 eV, and is negative since it favours the minority spin.", "Spins are opposed in all of the Ni3–V pairs at 2.45 Å and in none of the Ni3–Ni3 pairs at 2.52 Å. DFT often gives a metal weak moments that the real one lacks, so this one's may not be real.", "This is the lowest state found from 19 collinear starts. The list's distances and energies, per magnetic atom, are from rougher runs with fewer k-points, on the structure relaxed from parallel spins. Some spins of a parallel start turned over by themselves, so there is no relaxed parallel state to compare with. The atoms that count as magnetic here are all of the V and 5/6 of the Ni."]}}